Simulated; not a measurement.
{"material": "F-43m ZnS(100) on Pnma CaMnO₃(010)", "family": "junctions of semiconductors and insulators", "design": {"substrate": "CaMnO3", "film": "ZnS", "fit": 1}, "method": "One abrupt interface between two stoichiometric slabs in vacuum, at 0 K, with the film strained to the substrate. Indices are on the axes of each space group's standard setting. Each crystal was relaxed beforehand in r²SCAN+rVV10 in VASP. The learned potential PET-MAD ranked its faces and endings, and with D3 chose the arrangement, and but for magnetic metals and some other magnets set the film's thinning and inner displacements and each slab's far face, which DFT holds as they are. r²SCAN+rVV10 in our DFT code (PAW, 480 eV, dipole correction) relaxed up to 6 Å on each side of the interface, and the same atoms of each slab alone, for up to three pairs of endings. The values are those of the pair with the highest work of separation less the cost of its two cuts, which is the potential's less what the bare slabs gain in DFT. Band edges are those of the unstrained bulk crystals in HSE06, plus any spin–orbit shift from r²SCAN in VASP, lined up by the atoms' potentials in each slab's middle, and followed to the interface along any field there.", "check_against_measurements": {"summary": "The valence offsets were compared with published measurements on 103 pairs, whatever face was measured, and the conduction offsets on 40, many of them derived from measured gaps. They were 0.91 and 0.93 eV off (root mean square). Half of the valence offsets were within 0.38 eV, but 19 missed by over 1 eV, and the worst by 3.9 eV. Sorted afterwards, those with a face that is said to be made neutral by a partly filled plane, or with a warning of a field, did no better than predicting no change, and those with a gap of over 6 eV were about 1.2 eV off. The work and the dipole are unchecked. About a fifth of the library was added after this comparison: most of its magnets, ordered alloys and semimetals, every crystal of over 24 atoms, and those with Pr, Nd or a noble gas.", "properties": {"valence offset": {"bar": "missed, with a mean error in a change of 0.92 eV, against a bar of 0.35 and 1.76 for predicting no change", "least_change_taken_as_resolved": "0.95 eV"}, "conduction offset": {"bar": "missed, with a mean error in a change of 0.70 eV, against a bar of 0.35 and 1.42 for predicting no change", "least_change_taken_as_resolved": "0.95 eV"}}}, "known_limit": "Our DFT code often warns that a k-mesh, which is shifted off Γ, lacks the crystal's symmetry. For 107 bulk crystals with that warning, the HSE06 gaps were within 0.1 eV of VASP's. Its effect on the slabs is untested.", "warnings": ["Real CaMnO₃ has another antiferromagnetic order than this one.", "HSE06 can miss a magnet's gap by over 1 eV. It makes those of iron(III)'s and chromium(III)'s oxides too wide, and those of manganese(II)'s compounds too narrow.", "Nothing tests how far the two crystals would react in time, or whether this interface could be grown. Other faces, endings or oxygen contents can give very different values."], "caution": "Some of these results are doubtful; see the notes after them.", "substrate": {"formula": "CaMnO3", "space_group": "Pnma", "lattice_lengths_A": [5.281, 7.41, 5.243], "face": "(010)", "cells_in_the_ending": 1, "outer_planes_before_relaxing": "Mn₂O₂, O₂ at 0.5 Å, Ca₂O₂ at 2.1 Å", "on_the_relaxed_bare_face": "each element's outermost atom lies at a depth of 0.0 Å for O, 0.3 Å for Mn and 2.0 Å for Ca", "space_group_note": "The group is that without the spins. The cell was relaxed in a magnetic order of lower symmetry.", "hse06_gap_eV": 1.91, "r2scan_rvv10_gap_without_spin_orbit_coupling_eV": 1.12, "spin_orbit_coupling_included": false, "bare_ionisation_energy_eV": 8.33, "bare_electron_affinity_eV": 6.42}, "film": {"formula": "ZnS", "space_group": "F-43m", "lattice_lengths_A": [5.37, 5.37, 5.37], "face": "(100)", "cells_in_the_ending": 2, "outer_planes_before_relaxing": "Zn, S₂ at 1.3 Å, Zn₂ at 2.7 Å", "on_the_relaxed_bare_face": "each element's outermost atom lies at a depth of 0.0 Å for Zn and 0.2 Å for S", "note": "The lattice lengths are the unstrained crystal's, and the bare levels the strained film's.", "hse06_gap_eV": 3.4, "r2scan_rvv10_gap_without_spin_orbit_coupling_eV": 2.7, "spin_orbit_coupling_included": true, "bare_ionisation_energy_eV": 6.24, "bare_electron_affinity_eV": 2.84}, "fit": "2 cells of ZnS(100) on 1 of CaMnO₃(010), with [001] along [001], in 27.7 Å² and 88 atoms; the film is strained by −1.7% and −2.4% in the plane and +2.5% along its normal", "values": {"valence_offset_eV": 1.12, "conduction_offset_eV": 2.61, "work_of_separation_J_per_m2": 1.47, "shortest_distance_across_A": 2.02, "interface_dipole_eV": -0.97, "alignment": "staggered (type II), with the lower conduction edge in CaMnO₃ and the higher valence edge in ZnS"}, "standard_errors": {}, "definitions": {"valence_offset_eV": "The film's valence edge less the substrate's.", "conduction_offset_eV": "The film's conduction edge less the substrate's.", "work_of_separation_J_per_m2": "The energy to part the interface into two relaxed slabs, with the film still strained.", "shortest_distance_across_A": "The shortest distance between an atom of the substrate and one of the film.", "interface_dipole_eV": "How far joining raises the film's levels against the substrate's, from where a common vacuum level puts them."}, "search": ["the learned potential PET-MAD, with D3's dispersion, relaxed 32 placings of 4 pairs of endings, and has a work of separation of 1.10 J/m² for this one", "CaMnO₃ ends, before relaxing and in one cell of its face, in Mn₂O₂, O₂ at 0.5 Å, Ca₂O₂ at 2.1 Å", "ZnS(100) is made neutral by a partly filled outer plane, and ends, before relaxing and in 2 cells of its face, in Zn, S₂ at 1.3 Å, Zn₂ at 2.7 Å", "the potential has no spin, and was given Ge in place of Mn"], "other_endings": ["in the same DFT with CaMnO₃ ending in Ca₂O₂, Mn₂O₂ at 1.7 Å, O₂ at 2.1 Å, which ranks 0.89 J/m² behind: valence offset +0.95 eV, conduction offset +2.44 eV, dipole +2.24 eV and work of separation 1.14 J/m², with a bare ionisation energy of 4.95 eV for CaMnO₃ and Zn–O nearest across (its joined cell's furthest atom, of Zn, moved 0.78 Å; less sure, for a field in a slab, next to no gap in the joined cell and states deep in a bare slab's gap)", "in the same DFT with CaMnO₃ ending in Ca₂O₂, Mn₂O₂ at 1.7 Å, O₂ at 2.1 Å and ZnS ending in S, Zn₂ at 1.3 Å, S₂ at 2.7 Å, which ranks 1.89 J/m² behind: valence offset −2.27 eV, conduction offset −0.78 eV, dipole +0.88 eV and work of separation 0.41 J/m², with a bare ionisation energy of 4.95 eV for CaMnO₃, a bare ionisation energy of 8.10 eV for ZnS and S–Ca nearest across (its joined cell's furthest atom, of Zn, moved 0.40 Å; less sure, for a field in a slab, next to no gap in the joined cell and states deep in a bare slab's gap)"], "bonding": "shortest distance across 2.02 Å (Zn–O, the film's atom first); contacts within 1.17 times their covalent radii and 0.7 Å of both atoms' shortest: Zn–O 7.2 per nm² at 2.02 Å, S–Mn 7.2 per nm² at 2.46–2.47 Å, Zn–Mn 3.6 per nm² at 2.67 Å", "magnetism": ["bulk CaMnO₃ is antiferromagnetic, with 2.7 µB on Mn, which came lowest from 4 collinear starts in VASP's r²SCAN before it was relaxed, by 2 meV for each magnetic atom; longer and non-collinear orders weren't tried, and the real crystal's may differ", "in our DFT code's spheres, which differ from VASP's, its magnetic atoms nearest the interface have 2.4 to 2.5 µB on Mn, against 2.4 µB on Mn at the bare face; inside the slab they have 2.4 µB on Mn", "CaMnO₃'s cells are counted as magnetic ones, and its slab's moments needn't cancel", "with spins started as in the bulk, the joined cell has 0.0 µB, and its parts 0.0"], "moments_of_the_structures_atoms_bohr_magnetons": [-0.0, -0.0, -0.04, -0.04, -0.05, -0.05, -2.43, -2.43, -0.03, -0.03, 0.0, 0.0, -0.0, -0.0, 0.04, 0.04, 2.44, 2.44, 0.04, 0.04, -0.0, -0.0, 0.0, 0.0, -0.05, -0.05, -2.44, -2.44, -0.05, -0.05, 0.0, 0.0, 0.0, 0.0, 0.05, 0.05, 2.44, 2.44, 0.05, 0.05, -0.0, -0.0, -0.0, -0.0, -0.05, -0.05, -2.43, -2.44, -0.05, -0.05, 0.0, 0.0, -0.0, -0.0, 0.08, 0.07, 2.49, 2.45, 0.02, 0.05, -0.0, -0.0, -0.0, -0.0, -0.0, -0.0, -0.0, -0.0, -0.0, -0.0, -0.0, -0.0, -0.0, -0.0, -0.0, -0.0, -0.0, -0.0, -0.0, -0.0, -0.0, -0.0, -0.01, -0.0, -0.0, -0.02, -0.02, 0.01], "structure": {"cell_A": [[5.243, 0.0, 0.0], [0.0, 5.281, 0.0], [0.0, 0.0, 53.76]], "symbols": "Ca Ca O O O O Mn Mn O O Ca Ca O O O O Mn Mn O O Ca Ca O O O O Mn Mn O O Ca Ca O O O O Mn Mn O O Ca Ca O O O O Mn Mn O O Ca Ca O O O O Mn Mn O O Zn S S Zn Zn S S Zn Zn S S Zn Zn S S Zn Zn S S Zn Zn S S Zn Zn S S Zn", "substrate_atoms": 60, "positions_from_the_learned_potential_A": [[2.57, 5.1, 7.19], [0.06, 2.46, 7.2], [2.39, 2.7, 7.04], [0.23, 0.06, 7.04], [3.72, 1.11, 8.7], [4.14, 3.76, 8.69], [2.63, 2.64, 8.88], [5.24, 5.28, 8.88], [1.52, 4.17, 9.14], [1.1, 1.53, 9.15], [2.59, 0.19, 10.78], [0.03, 2.83, 10.78], [2.96, 2.58, 10.77], [4.91, 5.22, 10.77], [1.1, 1.53, 12.37], [1.52, 4.17, 12.37], [0.0, 0.0, 12.63], [2.62, 2.64, 12.63], [4.14, 3.75, 12.9], [3.72, 1.11, 12.9], [2.66, 5.07, 14.49], [5.2, 2.43, 14.49], [2.27, 2.69, 14.49], [0.35, 0.05, 14.49], [3.72, 1.11, 16.08], [4.14, 3.75, 16.08], [2.62, 2.64, 16.34], [0.0, 0.0, 16.34], [1.52, 4.17, 16.6], [1.1, 1.53, 16.6], [2.58, 0.21, 18.19], [0.04, 2.85, 18.19], [2.97, 2.59, 18.19], [4.89, 5.23, 18.19], [1.1, 1.53, 19.78], [1.52, 4.17, 19.78], [0.0, 0.0, 20.04], [2.62, 2.64, 20.04], [4.14, 3.75, 20.3], [3.72, 1.11, 20.3], [2.66, 5.07, 21.9], [5.2, 2.43, 21.9], [2.27, 2.69, 21.9], [0.35, 0.05, 21.9], [3.75, 1.12, 23.51], [4.12, 3.76, 23.5], [2.62, 2.62, 23.75], [0.0, 5.25, 23.76], [1.5, 4.12, 24.01], [1.13, 1.48, 24.02], [2.59, 0.17, 25.63], [0.03, 2.77, 25.63], [2.96, 2.57, 25.61], [4.9, 5.19, 25.63], [1.12, 1.49, 27.27], [1.51, 4.12, 27.17], [0.02, 5.22, 27.48], [2.58, 2.66, 27.44], [4.27, 3.61, 27.74], [3.71, 1.07, 27.68], [1.42, 1.59, 46.72], [2.9, 3.08, 46.5], [5.18, 0.1, 46.5], [1.41, 4.23, 45.08], [4.04, 1.59, 45.08], [2.72, 0.27, 43.69], [0.12, 2.89, 43.69], [1.42, 1.58, 42.3], [4.04, 4.22, 42.32], [2.73, 2.9, 40.95], [0.11, 0.26, 40.95], [1.42, 4.22, 39.57], [4.04, 1.58, 39.57], [2.73, 0.26, 38.19], [0.11, 2.9, 38.19], [1.42, 1.58, 36.82], [4.04, 4.22, 36.82], [2.73, 2.9, 35.44], [0.11, 0.26, 35.44], [1.39, 4.19, 34.06], [4.07, 1.61, 34.08], [2.76, 0.24, 32.75], [0.08, 2.91, 32.64], [1.52, 1.56, 31.39], [4.01, 4.32, 31.25], [2.58, 2.98, 29.97], [0.26, 0.23, 29.96], [4.59, 2.16, 29.17]], "relaxed_positions_A": [[2.57, 5.1, 7.19], [0.06, 2.46, 7.2], [2.39, 2.7, 7.04], [0.23, 0.06, 7.04], [3.72, 1.11, 8.7], [4.14, 3.76, 8.69], [2.63, 2.64, 8.88], [5.24, 5.28, 8.88], [1.52, 4.17, 9.14], [1.1, 1.53, 9.15], [2.59, 0.19, 10.78], [0.03, 2.83, 10.78], [2.96, 2.58, 10.77], [4.91, 5.22, 10.77], [1.1, 1.53, 12.37], [1.52, 4.17, 12.37], [0.0, 0.0, 12.63], [2.62, 2.64, 12.63], [4.14, 3.75, 12.9], [3.72, 1.11, 12.9], [2.66, 5.07, 14.49], [5.2, 2.43, 14.49], [2.27, 2.69, 14.49], [0.35, 0.05, 14.49], [3.72, 1.11, 16.08], [4.14, 3.75, 16.08], [2.62, 2.64, 16.34], [0.0, 0.0, 16.34], [1.52, 4.17, 16.6], [1.1, 1.53, 16.6], [2.58, 0.21, 18.19], [0.04, 2.85, 18.19], [2.97, 2.59, 18.19], [4.89, 5.23, 18.19], [1.1, 1.53, 19.78], [1.52, 4.17, 19.78], [0.0, 0.0, 20.04], [2.62, 2.64, 20.04], [4.14, 3.75, 20.3], [3.72, 1.11, 20.3], [2.66, 5.07, 21.9], [5.2, 2.43, 21.9], [2.27, 2.69, 21.9], [0.35, 0.05, 21.9], [3.73, 1.1, 23.5], [4.14, 3.74, 23.49], [2.61, 2.63, 23.75], [0.0, 5.26, 23.75], [1.53, 4.16, 24.0], [1.1, 1.51, 24.01], [2.59, 0.2, 25.63], [0.03, 2.81, 25.61], [2.95, 2.58, 25.6], [4.91, 5.2, 25.61], [1.07, 1.57, 27.3], [1.53, 4.16, 27.16], [-0.0, 5.23, 27.46], [2.58, 2.67, 27.44], [4.28, 3.62, 27.69], [3.68, 1.05, 27.63], [1.42, 1.58, 46.68], [2.9, 3.07, 46.46], [5.18, 0.09, 46.45], [1.42, 4.22, 45.03], [4.04, 1.58, 45.03], [2.72, 0.27, 43.65], [0.12, 2.88, 43.65], [1.42, 1.58, 42.26], [4.04, 4.22, 42.28], [2.73, 2.9, 40.9], [0.11, 0.25, 40.9], [1.42, 4.22, 39.53], [4.04, 1.58, 39.53], [2.73, 0.25, 38.15], [0.11, 2.9, 38.15], [1.42, 1.58, 36.77], [4.04, 4.22, 36.77], [2.73, 2.9, 35.4], [0.11, 0.25, 35.4], [1.39, 4.19, 34.01], [4.07, 1.6, 34.03], [2.75, 0.24, 32.7], [0.08, 2.9, 32.59], [1.52, 1.56, 31.31], [4.0, 4.31, 31.18], [2.61, 2.96, 29.89], [0.26, 0.19, 29.89], [4.67, 2.15, 29.01]], "largest_force_eV_per_A": 0.052}, "notes_on_the_results": {"warnings": ["Alone, the slab of CaMnO₃ has states deep in its gap, as a face that isn't fully reconstructed does. Its bare levels, the dipole and the work may therefore be far from a real surface's, and so may the line-up where the crystals hardly bond.", "ZnS's bare levels, and so the dipole, are those of its partly filled plane, and may be far from a real surface's. So may the line-up, where the crystals hardly bond."]}, "run_times": ["structure search with the learned potential PET-MAD and D3 (88 atoms): 212 s on 16 vCPUs (AMD EPYC).", "r²SCAN+rVV10 potentials and edges of a bulk crystal in our DFT code, 2 runs (2 to 20 atoms): 4 to 11 s each on 16 vCPUs (AMD EPYC).", "HSE06 band edges of a bulk crystal in our DFT code, 2 runs (2 to 20 atoms): 9 to 27 s each on 16 vCPUs (AMD EPYC, Intel Xeon).", "r²SCAN+rVV10 relaxation of a slab in our DFT code, 7 runs (28 to 88 atoms): 50 to 2,348 s each on 16 vCPUs (AMD EPYC, Intel Xeon).", "r²SCAN+rVV10 single point of a slab in our DFT code, 7 runs (28 to 88 atoms): 10 to 276 s each on 16 vCPUs (AMD EPYC, Intel Xeon)."]}